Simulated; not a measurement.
{"formula": "Fr2InGaCl6", "space_group": "Fm-3m", "property": "band gap", "method": {"name": "HSE06, without phonons or spin–orbit coupling, but for the values that name the coupling", "program": "dft", "known_error": "In our tests on 31 oxides and halides of Zn, Cd, Ga, In, Ge, Sn or Sb, HSE06's gap was nearly always narrower than the measured one, by 0.55 eV on average."}, "notes": ["HSE06's band edges were sought on its k-mesh, at points where the ground state's bands lie at or near their edges, and where its own levels pointed to a narrower gap. So a place that symmetry doesn't fix is usually taken from those bands, and is only rough.", "The change that spin–orbit coupling makes to the gap is from HSE06 made self-consistent with it.", "Coordinates of k are in the reciprocal axes of the conventional cell.", "The remaining notes are on the crystal's structure and ground state.", "Nearly all the compounds of Fr from which the hull is built are copies of like elements' compounds, so a missing competing phase is likelier than usual."], "values": {"band_gap_eV": 2.4, "gap_type": "indirect", "valence_top_at": "X", "conduction_bottom_at": "L", "least_direct_gap_eV": 3.09, "least_direct_gap_at": "near k = (0.71, 0.54, 0.25)", "band_gap_with_spin_orbit_eV": 2.4, "least_direct_gap_with_spin_orbit_eV": 3.09}, "structure": {"cell": {"a": 10.719}, "sites": [["Fr", "8c", 0.25, 0.25, 0.25], ["In", "4a", 0, 0, 0], ["Ga", "4b", 0.5, 0.5, 0.5], ["Cl", "24e", 0.2362, 0, 0]], "relaxed_in": "r²SCAN+rVV10", "starting_structure": "a guess, made by putting other elements into another crystal's structure, with its cell estimated from like compounds, by learned potentials and a fit to DFT's volumes"}, "ground_state": {"method": "r²SCAN+rVV10", "program": "dft", "energy_above_hull_meV_per_atom": 40, "band_gap_eV": 1.93, "band_gap_with_spin_orbit_eV": 1.93, "magnetic_order": "none"}, "run_times": {"this_property": ["HSE06 single point with band energies, 2 runs (10 atoms): 12 s (16 k-points, bands at 2 k-points) and 17 s (3×3×3 k-mesh, bands at 4 k-points) on 16 vCPUs (Intel Xeon).", "HSE06+SOC single point with band energies (10 atoms, 16 k-points, bands at 2 k-points): 4.2 min on 32 vCPUs (Intel Xeon).", "Together these used 2.4 vCPU-hours."]}}